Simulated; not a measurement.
{"series": "Thermal ALD from Ti(N(CH3)2)4 and SiH3N(CH3)2", "what_changes": "the film or its face", "about": "These values are gathered from the members' own records, and the series may have further members that aren't given here. A pair of members is compared in the methods that have both. The methods disagree on it if two put it in opposite orders, each by more than any stated margin, and it's otherwise too close to tell if one is within that margin. Signs are counted likewise. A percentage is null where the mean size is within the margin. Agreement between methods doesn't show that they're right.", "quantities": [{"quantity": "the lowest temperature at which the precursor by itself goes on depositing its metal, or a carbide, nitride, oxide or phosphide of it, in K", "methods_and_checks": ["Our own mean-field simulations of thermal ALD on one face of the film, every 25 °C from 50 to 650 °C, with rate constants from plane-wave DFT: rev-vdW-DF2's structures and vibrations, and each functional's single points. Doses are 10 Pa of the precursor for 2 s and 100 Pa of each co-reactant for 10 s. optB88-vdW is close kin to rev-vdW-DF2, and RPBE has no dispersion, which can give a molecule a false barrier to landing. The model has only the film's own surface and buries free carbon only where a quantity says so, so it can miss the decomposition that ends a real window. It assumes that by-products never return, so that an uphill cycle can run, that a dose of Si or B limits itself, and that just one layer of a compound film can react in a cycle, and mixes freely. It also assumes that H and a co-reactant's own species don't crowd the precursor's, though in DFT's layers they do. Many windows rest on that, so a note gives rev-vdW-DF2's value with shared crowding where it differs. Each cycle has its own list of steps, whose choice can change a carbon-bearing precursor's growth hundreds of times, and decide whether there is any. A full layer can jam, since a step's products need their whole size in it, which can give a false lack of growth. Growth can be very sensitive to those sizes: making one residue 7% smaller cut one cycle's a hundredfold, and giving fragments that differ only in H their own sizes, in place of one, moved some onsets by over 200 K, in several functionals alike. Growth counts as the film's where it's near its composition, the precursor doesn't go on depositing with its residues, and no one foreign solid stays favoured, with over one atom a nm² of its foreign elements on the face, through all the doses (in unlimited growth, the precursor's) of the last cycle, or of most of the last ones where they swing. One usually is after some dose, so a real film may be impure. Growth doesn't count as self-limited where a longer dose of the precursor, or of a co-reactant with Al or Zn, was found to raise the deposit steeply, to several layers. All four functionals put every checked deposition from a halide, a carbonyl or RuO4 too far uphill, by about half of its enthalpy's mean size, so a lack of growth, or etching, may be false even where they agree. This model missed our pass mark against published processes (70% of each outcome right, and temperatures within 50 K, better than guessing their median and 75% in order). So did an earlier version, whose cases guided its changes. It ran at its own doses, on flat faces, and is fitted to no case, but wasn't built blind to any. Growth counted, self-limited or not, at any temperature that the paper tried, unless one foreign solid stayed favoured. The figures are rev-vdW-DF2's. Its new cases are too few for a pass. Of 6 processes that grew the metal, it grew it in 3, but all of those are just old cases with one more dose. In 6 that grew an oxide or a nitride, it grew no metal, but nothing else either. For 7 precursors, its temperatures of decomposition were a mean 219 K from the published ones (42% of the absolute temperature; +162 K with its sign), or 120 K (23%; +40 K) if their carbon can become graphite, against 85 K for guessing their median. Many of the published ones are only upper bounds, and one is disputed. On the old cases, which are no test of the changes, it grew the metal in 19 of the 24 that did (RPBE in 4, and rev-vdW-DF2 in 2 if every adsorbate crowds every other), and wrongly in 3 of the 11 that didn't. It was off by 78 K (16%; +58 K) in 18 lowest reported temperatures of growth, against 47 K for guessing, and by 267 K (50%; +255 K) in 8 of decomposition, or 126 K (24%; +37 K) with graphite, against 86 K. Temperatures outside 50 to 650 °C count as those ends, and without graphite 9 of the 15 precursors didn't decompose below 650 °C. Most of the processes that grew the metal burn the ligands of Ru, Rh or Ir, and none confirms the model's growth from a chloride, or of a silicide or an aluminide. The model also missed our pass mark on published processes for Co, Cu, Ni, Pt, W and four nitrides, with no silicide or aluminide among them. They were listed beforehand, but the model was then changed after runs on closely related cycles, and a few weren't calculated. In rev-vdW-DF2 it grew the metal in 13 of 15 that did (7 if every adsorbate crowds every other, and 4 in RPBE), though two of those were only a Cu precursor's own decomposition. The count stayed at 13 until more of nitrogen's steps were added, which made it 14, but that came after these results had been seen, so the gain is no test. It grew the metal in just 2 of 12 more that had been set aside as poorer tests. It grew a conducting nitride in 2 of 10 that did, and only from 450 °C. Of 28 that gave an oxide, another nitride or nothing, it wrongly grew the conductor in 11 (4 with that crowding), and nothing in 14. With O₂ or O₃ as the only co-reactant, all 12 processes of Co, Cu, Ni and W really gave oxides, but it gave the metal in 7. It was off by a mean 122 K (23% of the absolute temperature; +89 K with its sign) in 11 lowest reported temperatures of growth, most of all on the nitrides, against 79 K for guessing their median. In 11 temperatures of decomposition, many only bounds and none on Cu or Ni, it was off by 264 K (51%; +264 K), or 135 K (26%; +84 K) with graphite, against 66 K. Those figures count as 650 °C the 2 that didn't grow below that, and the 7 that didn't decompose (1 with graphite)."], "members": [{"member": "C49-TiSi₂(021)", "note": "No temperature can be given in rev-vdW-DF2, r²SCAN+rVV10, optB88-vdW and RPBE. The precursor's carbon has no sink in the model's main runs, so any that stays shuts the face, and limits the growth by assumption. A lack of deposition by the precursor alone, or a window's upper end, is therefore no sign that it's stable. In the other limit, if its carbon can also become graphite with no barrier, which may be too easy, the precursor alone first goes on depositing at 600 °C in rev-vdW-DF2. Only bare C atoms and chains become graphite, so any other fragments can jam the face, and delay that by over 100 K."}, {"member": "C54-TiSi₂(111)", "note": "No temperature can be given in RPBE. With shared crowding, 448 K. Any metal from the precursor by itself grows at this compound face's rates, though it would soon cover the face, so such growth may be false. The precursor's carbon has no sink in the model's main runs, so any that stays shuts the face, and limits the growth by assumption. A lack of deposition by the precursor alone, or a window's upper end, is therefore no sign that it's stable. In the other limit, if its carbon can also become graphite with no barrier, which may be too easy, the precursor alone first goes on depositing at 150 °C in rev-vdW-DF2. Only bare C atoms and chains become graphite, so any other fragments can jam the face, and delay that by over 100 K. Near or below the simulated amounts of C*, DFT's layers rebuild the face or react, so their saturation is unsure, and a real face may go on reacting.", "rev-vdW-DF2": 523.0, "r²SCAN+rVV10": 523.0, "optB88-vdW": 473.0}, {"member": "C54-TiSi₂(131)", "note": "No temperature can be given in rev-vdW-DF2, r²SCAN+rVV10, optB88-vdW and RPBE. The precursor's carbon has no sink in the model's main runs, so any that stays shuts the face, and limits the growth by assumption. A lack of deposition by the precursor alone, or a window's upper end, is therefore no sign that it's stable. In the other limit, if its carbon can also become graphite with no barrier, which may be too easy, the precursor alone first goes on depositing at 375 °C in rev-vdW-DF2. Only bare C atoms and chains become graphite, so any other fragments can jam the face, and delay that by over 100 K."}, {"member": "TiSi(210)", "note": "No temperature can be given in RPBE. With shared crowding, 498 K. Any metal from the precursor by itself grows at this compound face's rates, though it would soon cover the face, so such growth may be false. The precursor's carbon has no sink in the model's main runs, so any that stays shuts the face, and limits the growth by assumption. A lack of deposition by the precursor alone, or a window's upper end, is therefore no sign that it's stable. In the other limit, if its carbon can also become graphite with no barrier, which may be too easy, the precursor alone first goes on depositing at 200 °C in rev-vdW-DF2. Only bare C atoms and chains become graphite, so any other fragments can jam the face, and delay that by over 100 K.", "rev-vdW-DF2": 548.0, "r²SCAN+rVV10": 598.0, "optB88-vdW": 548.0}, {"member": "Ti₅Si₃(0001)", "note": "No temperature can be given in rev-vdW-DF2, r²SCAN+rVV10, optB88-vdW and RPBE. The precursor's carbon has no sink in the model's main runs, so any that stays shuts the face, and limits the growth by assumption. A lack of deposition by the precursor alone, or a window's upper end, is therefore no sign that it's stable. In the other limit, if its carbon can also become graphite with no barrier, which may be too easy, the precursor alone still stops up to 650 °C in rev-vdW-DF2. Other residues, or fragments that don't reach bare C, can still shut the face, so that is no sign of stability either. Near or below the simulated amounts of C*, DFT's layers rebuild the face or react, so their saturation is unsure, and a real face may go on reacting."}], "agreement": {"margin": 25.0, "all methods": {"on_each_member's_sign": {"agree": 2, "disagree": 0}, "on_each_pair's_order": {"agree": 0, "disagree": 0, "too_close_to_tell": 1}}, "r²SCAN+rVV10 against rev-vdW-DF2": {"on_each_member's_sign": {"agree": 2, "disagree": 0}, "on_each_pair's_order": {"agree": 0, "disagree": 0, "too_close_to_tell": 1}, "mean_difference": 25.0, "mean_absolute_difference_as_percent_of_the_mean_size": 4.7, "mean_absolute_difference_in_changes_between_members_as_percent_of_their_mean_size": null}, "optB88-vdW against rev-vdW-DF2": {"on_each_member's_sign": {"agree": 2, "disagree": 0}, "on_each_pair's_order": {"agree": 0, "disagree": 0, "too_close_to_tell": 1}, "mean_difference": -25.0, "mean_absolute_difference_as_percent_of_the_mean_size": 4.7, "mean_absolute_difference_in_changes_between_members_as_percent_of_their_mean_size": null}}}, {"quantity": "the lowest temperature at which one dose of the precursor by itself leaves a C atom a nm² in broken ligands, in K", "methods_and_checks": ["Our own mean-field simulations of thermal ALD on one face of the film, every 25 °C from 50 to 650 °C, with rate constants from plane-wave DFT: rev-vdW-DF2's structures and vibrations, and each functional's single points. Doses are 10 Pa of the precursor for 2 s and 100 Pa of each co-reactant for 10 s. optB88-vdW is close kin to rev-vdW-DF2, and RPBE has no dispersion, which can give a molecule a false barrier to landing. The model has only the film's own surface and buries free carbon only where a quantity says so, so it can miss the decomposition that ends a real window. It assumes that by-products never return, so that an uphill cycle can run, that a dose of Si or B limits itself, and that just one layer of a compound film can react in a cycle, and mixes freely. It also assumes that H and a co-reactant's own species don't crowd the precursor's, though in DFT's layers they do. Many windows rest on that, so a note gives rev-vdW-DF2's value with shared crowding where it differs. Each cycle has its own list of steps, whose choice can change a carbon-bearing precursor's growth hundreds of times, and decide whether there is any. A full layer can jam, since a step's products need their whole size in it, which can give a false lack of growth. Growth can be very sensitive to those sizes: making one residue 7% smaller cut one cycle's a hundredfold, and giving fragments that differ only in H their own sizes, in place of one, moved some onsets by over 200 K, in several functionals alike. Growth counts as the film's where it's near its composition, the precursor doesn't go on depositing with its residues, and no one foreign solid stays favoured, with over one atom a nm² of its foreign elements on the face, through all the doses (in unlimited growth, the precursor's) of the last cycle, or of most of the last ones where they swing. One usually is after some dose, so a real film may be impure. Growth doesn't count as self-limited where a longer dose of the precursor, or of a co-reactant with Al or Zn, was found to raise the deposit steeply, to several layers. All four functionals put every checked deposition from a halide, a carbonyl or RuO4 too far uphill, by about half of its enthalpy's mean size, so a lack of growth, or etching, may be false even where they agree. This model missed our pass mark against published processes (70% of each outcome right, and temperatures within 50 K, better than guessing their median and 75% in order). So did an earlier version, whose cases guided its changes. It ran at its own doses, on flat faces, and is fitted to no case, but wasn't built blind to any. Growth counted, self-limited or not, at any temperature that the paper tried, unless one foreign solid stayed favoured. The figures are rev-vdW-DF2's. Its new cases are too few for a pass. Of 6 processes that grew the metal, it grew it in 3, but all of those are just old cases with one more dose. In 6 that grew an oxide or a nitride, it grew no metal, but nothing else either. For 7 precursors, its temperatures of decomposition were a mean 219 K from the published ones (42% of the absolute temperature; +162 K with its sign), or 120 K (23%; +40 K) if their carbon can become graphite, against 85 K for guessing their median. Many of the published ones are only upper bounds, and one is disputed. On the old cases, which are no test of the changes, it grew the metal in 19 of the 24 that did (RPBE in 4, and rev-vdW-DF2 in 2 if every adsorbate crowds every other), and wrongly in 3 of the 11 that didn't. It was off by 78 K (16%; +58 K) in 18 lowest reported temperatures of growth, against 47 K for guessing, and by 267 K (50%; +255 K) in 8 of decomposition, or 126 K (24%; +37 K) with graphite, against 86 K. Temperatures outside 50 to 650 °C count as those ends, and without graphite 9 of the 15 precursors didn't decompose below 650 °C. Most of the processes that grew the metal burn the ligands of Ru, Rh or Ir, and none confirms the model's growth from a chloride, or of a silicide or an aluminide. The model also missed our pass mark on published processes for Co, Cu, Ni, Pt, W and four nitrides, with no silicide or aluminide among them. They were listed beforehand, but the model was then changed after runs on closely related cycles, and a few weren't calculated. In rev-vdW-DF2 it grew the metal in 13 of 15 that did (7 if every adsorbate crowds every other, and 4 in RPBE), though two of those were only a Cu precursor's own decomposition. The count stayed at 13 until more of nitrogen's steps were added, which made it 14, but that came after these results had been seen, so the gain is no test. It grew the metal in just 2 of 12 more that had been set aside as poorer tests. It grew a conducting nitride in 2 of 10 that did, and only from 450 °C. Of 28 that gave an oxide, another nitride or nothing, it wrongly grew the conductor in 11 (4 with that crowding), and nothing in 14. With O₂ or O₃ as the only co-reactant, all 12 processes of Co, Cu, Ni and W really gave oxides, but it gave the metal in 7. It was off by a mean 122 K (23% of the absolute temperature; +89 K with its sign) in 11 lowest reported temperatures of growth, most of all on the nitrides, against 79 K for guessing their median. In 11 temperatures of decomposition, many only bounds and none on Cu or Ni, it was off by 264 K (51%; +264 K), or 135 K (26%; +84 K) with graphite, against 66 K. Those figures count as 650 °C the 2 that didn't grow below that, and the 7 that didn't decompose (1 with graphite)."], "members": [{"member": "C49-TiSi₂(021)", "note": "None up to 923 K in RPBE. Perhaps lower in rev-vdW-DF2, r²SCAN+rVV10 and optB88-vdW. The precursor's carbon has no sink in the model's main runs, so any that stays shuts the face, and limits the growth by assumption. A lack of deposition by the precursor alone, or a window's upper end, is therefore no sign that it's stable. In the other limit, if its carbon can also become graphite with no barrier, which may be too easy, the precursor alone first goes on depositing at 600 °C in rev-vdW-DF2. Only bare C atoms and chains become graphite, so any other fragments can jam the face, and delay that by over 100 K.", "rev-vdW-DF2": 323.0, "r²SCAN+rVV10": 323.0, "optB88-vdW": 323.0}, {"member": "C54-TiSi₂(111)", "note": "None up to 923 K in RPBE. Perhaps lower in rev-vdW-DF2 and optB88-vdW. Any metal from the precursor by itself grows at this compound face's rates, though it would soon cover the face, so such growth may be false. The precursor's carbon has no sink in the model's main runs, so any that stays shuts the face, and limits the growth by assumption. A lack of deposition by the precursor alone, or a window's upper end, is therefore no sign that it's stable. In the other limit, if its carbon can also become graphite with no barrier, which may be too easy, the precursor alone first goes on depositing at 150 °C in rev-vdW-DF2. Only bare C atoms and chains become graphite, so any other fragments can jam the face, and delay that by over 100 K. Near or below the simulated amounts of C*, DFT's layers rebuild the face or react, so their saturation is unsure, and a real face may go on reacting.", "rev-vdW-DF2": 323.0, "r²SCAN+rVV10": 348.0, "optB88-vdW": 323.0}, {"member": "C54-TiSi₂(131)", "note": "None up to 923 K in RPBE. Perhaps lower in rev-vdW-DF2, r²SCAN+rVV10 and optB88-vdW. The precursor's carbon has no sink in the model's main runs, so any that stays shuts the face, and limits the growth by assumption. A lack of deposition by the precursor alone, or a window's upper end, is therefore no sign that it's stable. In the other limit, if its carbon can also become graphite with no barrier, which may be too easy, the precursor alone first goes on depositing at 375 °C in rev-vdW-DF2. Only bare C atoms and chains become graphite, so any other fragments can jam the face, and delay that by over 100 K.", "rev-vdW-DF2": 323.0, "r²SCAN+rVV10": 323.0, "optB88-vdW": 323.0}, {"member": "TiSi(210)", "note": "None up to 923 K in RPBE. Perhaps lower in rev-vdW-DF2 and optB88-vdW. With shared crowding, 398 K. Any metal from the precursor by itself grows at this compound face's rates, though it would soon cover the face, so such growth may be false. The precursor's carbon has no sink in the model's main runs, so any that stays shuts the face, and limits the growth by assumption. A lack of deposition by the precursor alone, or a window's upper end, is therefore no sign that it's stable. In the other limit, if its carbon can also become graphite with no barrier, which may be too easy, the precursor alone first goes on depositing at 200 °C in rev-vdW-DF2. Only bare C atoms and chains become graphite, so any other fragments can jam the face, and delay that by over 100 K.", "rev-vdW-DF2": 323.0, "r²SCAN+rVV10": 398.0, "optB88-vdW": 323.0}, {"member": "Ti₅Si₃(0001)", "note": "None up to 923 K in RPBE. Perhaps lower in rev-vdW-DF2, r²SCAN+rVV10 and optB88-vdW. The precursor's carbon has no sink in the model's main runs, so any that stays shuts the face, and limits the growth by assumption. A lack of deposition by the precursor alone, or a window's upper end, is therefore no sign that it's stable. In the other limit, if its carbon can also become graphite with no barrier, which may be too easy, the precursor alone still stops up to 650 °C in rev-vdW-DF2. Other residues, or fragments that don't reach bare C, can still shut the face, so that is no sign of stability either. Near or below the simulated amounts of C*, DFT's layers rebuild the face or react, so their saturation is unsure, and a real face may go on reacting.", "rev-vdW-DF2": 323.0, "r²SCAN+rVV10": 323.0, "optB88-vdW": 323.0}], "agreement": {"margin": 25.0, "all methods": {"on_each_member's_sign": {"agree": 5, "disagree": 0}, "on_each_pair's_order": {"agree": 0, "disagree": 0, "too_close_to_tell": 10}}, "r²SCAN+rVV10 against rev-vdW-DF2": {"on_each_member's_sign": {"agree": 5, "disagree": 0}, "on_each_pair's_order": {"agree": 0, "disagree": 0, "too_close_to_tell": 10}, "mean_difference": 20.0, "mean_absolute_difference_as_percent_of_the_mean_size": 6.2, "mean_absolute_difference_in_changes_between_members_as_percent_of_their_mean_size": null}, "optB88-vdW against rev-vdW-DF2": {"on_each_member's_sign": {"agree": 5, "disagree": 0}, "on_each_pair's_order": {"agree": 0, "disagree": 0, "too_close_to_tell": 10}, "mean_difference": 0.0, "mean_absolute_difference_as_percent_of_the_mean_size": 0.0, "mean_absolute_difference_in_changes_between_members_as_percent_of_their_mean_size": null}}}, {"quantity": "the lowest temperature at which the precursor by itself goes on depositing if its carbon can also become graphite with no barrier, in K", "methods_and_checks": ["Our own mean-field simulations of thermal ALD on one face of the film, every 25 °C from 50 to 650 °C, with rate constants from plane-wave DFT: rev-vdW-DF2's structures and vibrations, and each functional's single points. Doses are 10 Pa of the precursor for 2 s and 100 Pa of each co-reactant for 10 s. optB88-vdW is close kin to rev-vdW-DF2, and RPBE has no dispersion, which can give a molecule a false barrier to landing. The model has only the film's own surface and buries free carbon only where a quantity says so, so it can miss the decomposition that ends a real window. It assumes that by-products never return, so that an uphill cycle can run, that a dose of Si or B limits itself, and that just one layer of a compound film can react in a cycle, and mixes freely. It also assumes that H and a co-reactant's own species don't crowd the precursor's, though in DFT's layers they do. Many windows rest on that, so a note gives rev-vdW-DF2's value with shared crowding where it differs. Each cycle has its own list of steps, whose choice can change a carbon-bearing precursor's growth hundreds of times, and decide whether there is any. A full layer can jam, since a step's products need their whole size in it, which can give a false lack of growth. Growth can be very sensitive to those sizes: making one residue 7% smaller cut one cycle's a hundredfold, and giving fragments that differ only in H their own sizes, in place of one, moved some onsets by over 200 K, in several functionals alike. Growth counts as the film's where it's near its composition, the precursor doesn't go on depositing with its residues, and no one foreign solid stays favoured, with over one atom a nm² of its foreign elements on the face, through all the doses (in unlimited growth, the precursor's) of the last cycle, or of most of the last ones where they swing. One usually is after some dose, so a real film may be impure. Growth doesn't count as self-limited where a longer dose of the precursor, or of a co-reactant with Al or Zn, was found to raise the deposit steeply, to several layers. All four functionals put every checked deposition from a halide, a carbonyl or RuO4 too far uphill, by about half of its enthalpy's mean size, so a lack of growth, or etching, may be false even where they agree. This model missed our pass mark against published processes (70% of each outcome right, and temperatures within 50 K, better than guessing their median and 75% in order). So did an earlier version, whose cases guided its changes. It ran at its own doses, on flat faces, and is fitted to no case, but wasn't built blind to any. Growth counted, self-limited or not, at any temperature that the paper tried, unless one foreign solid stayed favoured. The figures are rev-vdW-DF2's. Its new cases are too few for a pass. Of 6 processes that grew the metal, it grew it in 3, but all of those are just old cases with one more dose. In 6 that grew an oxide or a nitride, it grew no metal, but nothing else either. For 7 precursors, its temperatures of decomposition were a mean 219 K from the published ones (42% of the absolute temperature; +162 K with its sign), or 120 K (23%; +40 K) if their carbon can become graphite, against 85 K for guessing their median. Many of the published ones are only upper bounds, and one is disputed. On the old cases, which are no test of the changes, it grew the metal in 19 of the 24 that did (RPBE in 4, and rev-vdW-DF2 in 2 if every adsorbate crowds every other), and wrongly in 3 of the 11 that didn't. It was off by 78 K (16%; +58 K) in 18 lowest reported temperatures of growth, against 47 K for guessing, and by 267 K (50%; +255 K) in 8 of decomposition, or 126 K (24%; +37 K) with graphite, against 86 K. Temperatures outside 50 to 650 °C count as those ends, and without graphite 9 of the 15 precursors didn't decompose below 650 °C. Most of the processes that grew the metal burn the ligands of Ru, Rh or Ir, and none confirms the model's growth from a chloride, or of a silicide or an aluminide. The model also missed our pass mark on published processes for Co, Cu, Ni, Pt, W and four nitrides, with no silicide or aluminide among them. They were listed beforehand, but the model was then changed after runs on closely related cycles, and a few weren't calculated. In rev-vdW-DF2 it grew the metal in 13 of 15 that did (7 if every adsorbate crowds every other, and 4 in RPBE), though two of those were only a Cu precursor's own decomposition. The count stayed at 13 until more of nitrogen's steps were added, which made it 14, but that came after these results had been seen, so the gain is no test. It grew the metal in just 2 of 12 more that had been set aside as poorer tests. It grew a conducting nitride in 2 of 10 that did, and only from 450 °C. Of 28 that gave an oxide, another nitride or nothing, it wrongly grew the conductor in 11 (4 with that crowding), and nothing in 14. With O₂ or O₃ as the only co-reactant, all 12 processes of Co, Cu, Ni and W really gave oxides, but it gave the metal in 7. It was off by a mean 122 K (23% of the absolute temperature; +89 K with its sign) in 11 lowest reported temperatures of growth, most of all on the nitrides, against 79 K for guessing their median. In 11 temperatures of decomposition, many only bounds and none on Cu or Ni, it was off by 264 K (51%; +264 K), or 135 K (26%; +84 K) with graphite, against 66 K. Those figures count as 650 °C the 2 that didn't grow below that, and the 7 that didn't decompose (1 with graphite)."], "members": [{"member": "C49-TiSi₂(021)", "note": "No temperature can be given in RPBE. With shared crowding, none. The precursor's carbon has no sink in the model's main runs, so any that stays shuts the face, and limits the growth by assumption. A lack of deposition by the precursor alone, or a window's upper end, is therefore no sign that it's stable. In the other limit, if its carbon can also become graphite with no barrier, which may be too easy, the precursor alone first goes on depositing at 600 °C in rev-vdW-DF2. Only bare C atoms and chains become graphite, so any other fragments can jam the face, and delay that by over 100 K.", "rev-vdW-DF2": 873.0, "r²SCAN+rVV10": 923.0, "optB88-vdW": 898.0}, {"member": "C54-TiSi₂(111)", "note": "No temperature can be given in RPBE. Any metal from the precursor by itself grows at this compound face's rates, though it would soon cover the face, so such growth may be false. The precursor's carbon has no sink in the model's main runs, so any that stays shuts the face, and limits the growth by assumption. A lack of deposition by the precursor alone, or a window's upper end, is therefore no sign that it's stable. In the other limit, if its carbon can also become graphite with no barrier, which may be too easy, the precursor alone first goes on depositing at 150 °C in rev-vdW-DF2. Only bare C atoms and chains become graphite, so any other fragments can jam the face, and delay that by over 100 K. Near or below the simulated amounts of C*, DFT's layers rebuild the face or react, so their saturation is unsure, and a real face may go on reacting.", "rev-vdW-DF2": 423.0, "r²SCAN+rVV10": 448.0, "optB88-vdW": 423.0}, {"member": "C54-TiSi₂(131)", "note": "No temperature can be given in RPBE. With shared crowding, 623 K. The precursor's carbon has no sink in the model's main runs, so any that stays shuts the face, and limits the growth by assumption. A lack of deposition by the precursor alone, or a window's upper end, is therefore no sign that it's stable. In the other limit, if its carbon can also become graphite with no barrier, which may be too easy, the precursor alone first goes on depositing at 375 °C in rev-vdW-DF2. Only bare C atoms and chains become graphite, so any other fragments can jam the face, and delay that by over 100 K.", "rev-vdW-DF2": 648.0, "r²SCAN+rVV10": 923.0, "optB88-vdW": 673.0}, {"member": "TiSi(210)", "note": "No temperature can be given in RPBE. With shared crowding, 498 K. Any metal from the precursor by itself grows at this compound face's rates, though it would soon cover the face, so such growth may be false. The precursor's carbon has no sink in the model's main runs, so any that stays shuts the face, and limits the growth by assumption. A lack of deposition by the precursor alone, or a window's upper end, is therefore no sign that it's stable. In the other limit, if its carbon can also become graphite with no barrier, which may be too easy, the precursor alone first goes on depositing at 200 °C in rev-vdW-DF2. Only bare C atoms and chains become graphite, so any other fragments can jam the face, and delay that by over 100 K.", "rev-vdW-DF2": 473.0, "r²SCAN+rVV10": 523.0, "optB88-vdW": 498.0}, {"member": "Ti₅Si₃(0001)", "note": "No temperature can be given in rev-vdW-DF2, r²SCAN+rVV10, optB88-vdW and RPBE. The precursor's carbon has no sink in the model's main runs, so any that stays shuts the face, and limits the growth by assumption. A lack of deposition by the precursor alone, or a window's upper end, is therefore no sign that it's stable. In the other limit, if its carbon can also become graphite with no barrier, which may be too easy, the precursor alone still stops up to 650 °C in rev-vdW-DF2. Other residues, or fragments that don't reach bare C, can still shut the face, so that is no sign of stability either. Near or below the simulated amounts of C*, DFT's layers rebuild the face or react, so their saturation is unsure, and a real face may go on reacting."}], "agreement": {"margin": 25.0, "all methods": {"on_each_member's_sign": {"agree": 4, "disagree": 0}, "on_each_pair's_order": {"agree": 5, "disagree": 0, "too_close_to_tell": 1}}, "r²SCAN+rVV10 against rev-vdW-DF2": {"on_each_member's_sign": {"agree": 4, "disagree": 0}, "on_each_pair's_order": {"agree": 5, "disagree": 0, "too_close_to_tell": 1}, "mean_difference": 100.0, "mean_absolute_difference_as_percent_of_the_mean_size": 16.5, "mean_absolute_difference_in_changes_between_members_as_percent_of_their_mean_size": 49.2}, "optB88-vdW against rev-vdW-DF2": {"on_each_member's_sign": {"agree": 4, "disagree": 0}, "on_each_pair's_order": {"agree": 6, "disagree": 0}, "mean_difference": 18.8, "mean_absolute_difference_as_percent_of_the_mean_size": 3.1, "mean_absolute_difference_in_changes_between_members_as_percent_of_their_mean_size": 4.9}}}, {"quantity": "the width of the film's window of self-limited growth up to 400 °C, in K (25 for each temperature in it)", "methods_and_checks": ["Our own mean-field simulations of thermal ALD on one face of the film, every 25 °C from 50 to 650 °C, with rate constants from plane-wave DFT: rev-vdW-DF2's structures and vibrations, and each functional's single points. Doses are 10 Pa of the precursor for 2 s and 100 Pa of each co-reactant for 10 s. optB88-vdW is close kin to rev-vdW-DF2, and RPBE has no dispersion, which can give a molecule a false barrier to landing. The model has only the film's own surface and buries free carbon only where a quantity says so, so it can miss the decomposition that ends a real window. It assumes that by-products never return, so that an uphill cycle can run, that a dose of Si or B limits itself, and that just one layer of a compound film can react in a cycle, and mixes freely. It also assumes that H and a co-reactant's own species don't crowd the precursor's, though in DFT's layers they do. Many windows rest on that, so a note gives rev-vdW-DF2's value with shared crowding where it differs. Each cycle has its own list of steps, whose choice can change a carbon-bearing precursor's growth hundreds of times, and decide whether there is any. A full layer can jam, since a step's products need their whole size in it, which can give a false lack of growth. Growth can be very sensitive to those sizes: making one residue 7% smaller cut one cycle's a hundredfold, and giving fragments that differ only in H their own sizes, in place of one, moved some onsets by over 200 K, in several functionals alike. Growth counts as the film's where it's near its composition, the precursor doesn't go on depositing with its residues, and no one foreign solid stays favoured, with over one atom a nm² of its foreign elements on the face, through all the doses (in unlimited growth, the precursor's) of the last cycle, or of most of the last ones where they swing. One usually is after some dose, so a real film may be impure. Growth doesn't count as self-limited where a longer dose of the precursor, or of a co-reactant with Al or Zn, was found to raise the deposit steeply, to several layers. All four functionals put every checked deposition from a halide, a carbonyl or RuO4 too far uphill, by about half of its enthalpy's mean size, so a lack of growth, or etching, may be false even where they agree. This model missed our pass mark against published processes (70% of each outcome right, and temperatures within 50 K, better than guessing their median and 75% in order). So did an earlier version, whose cases guided its changes. It ran at its own doses, on flat faces, and is fitted to no case, but wasn't built blind to any. Growth counted, self-limited or not, at any temperature that the paper tried, unless one foreign solid stayed favoured. The figures are rev-vdW-DF2's. Its new cases are too few for a pass. Of 6 processes that grew the metal, it grew it in 3, but all of those are just old cases with one more dose. In 6 that grew an oxide or a nitride, it grew no metal, but nothing else either. For 7 precursors, its temperatures of decomposition were a mean 219 K from the published ones (42% of the absolute temperature; +162 K with its sign), or 120 K (23%; +40 K) if their carbon can become graphite, against 85 K for guessing their median. Many of the published ones are only upper bounds, and one is disputed. On the old cases, which are no test of the changes, it grew the metal in 19 of the 24 that did (RPBE in 4, and rev-vdW-DF2 in 2 if every adsorbate crowds every other), and wrongly in 3 of the 11 that didn't. It was off by 78 K (16%; +58 K) in 18 lowest reported temperatures of growth, against 47 K for guessing, and by 267 K (50%; +255 K) in 8 of decomposition, or 126 K (24%; +37 K) with graphite, against 86 K. Temperatures outside 50 to 650 °C count as those ends, and without graphite 9 of the 15 precursors didn't decompose below 650 °C. Most of the processes that grew the metal burn the ligands of Ru, Rh or Ir, and none confirms the model's growth from a chloride, or of a silicide or an aluminide. The model also missed our pass mark on published processes for Co, Cu, Ni, Pt, W and four nitrides, with no silicide or aluminide among them. They were listed beforehand, but the model was then changed after runs on closely related cycles, and a few weren't calculated. In rev-vdW-DF2 it grew the metal in 13 of 15 that did (7 if every adsorbate crowds every other, and 4 in RPBE), though two of those were only a Cu precursor's own decomposition. The count stayed at 13 until more of nitrogen's steps were added, which made it 14, but that came after these results had been seen, so the gain is no test. It grew the metal in just 2 of 12 more that had been set aside as poorer tests. It grew a conducting nitride in 2 of 10 that did, and only from 450 °C. Of 28 that gave an oxide, another nitride or nothing, it wrongly grew the conductor in 11 (4 with that crowding), and nothing in 14. With O₂ or O₃ as the only co-reactant, all 12 processes of Co, Cu, Ni and W really gave oxides, but it gave the metal in 7. It was off by a mean 122 K (23% of the absolute temperature; +89 K with its sign) in 11 lowest reported temperatures of growth, most of all on the nitrides, against 79 K for guessing their median. In 11 temperatures of decomposition, many only bounds and none on Cu or Ni, it was off by 264 K (51%; +264 K), or 135 K (26%; +84 K) with graphite, against 66 K. Those figures count as 650 °C the 2 that didn't grow below that, and the 7 that didn't decompose (1 with graphite)."], "members": [{"member": "C49-TiSi₂(021)", "note": "The precursor's carbon has no sink in the model's main runs, so any that stays shuts the face, and limits the growth by assumption. A lack of deposition by the precursor alone, or a window's upper end, is therefore no sign that it's stable. In the other limit, if its carbon can also become graphite with no barrier, which may be too easy, the precursor alone first goes on depositing at 600 °C in rev-vdW-DF2. Only bare C atoms and chains become graphite, so any other fragments can jam the face, and delay that by over 100 K.", "rev-vdW-DF2": 0.0, "r²SCAN+rVV10": 0.0, "optB88-vdW": 0.0, "RPBE": 0.0}, {"member": "C54-TiSi₂(111)", "note": "Any metal from the precursor by itself grows at this compound face's rates, though it would soon cover the face, so such growth may be false. The precursor's carbon has no sink in the model's main runs, so any that stays shuts the face, and limits the growth by assumption. A lack of deposition by the precursor alone, or a window's upper end, is therefore no sign that it's stable. In the other limit, if its carbon can also become graphite with no barrier, which may be too easy, the precursor alone first goes on depositing at 150 °C in rev-vdW-DF2. Only bare C atoms and chains become graphite, so any other fragments can jam the face, and delay that by over 100 K. Near or below the simulated amounts of C* and Si*, DFT's layers rebuild the face or react, so their saturation is unsure, and a real face may go on reacting.", "rev-vdW-DF2": 0.0, "r²SCAN+rVV10": 0.0, "optB88-vdW": 0.0, "RPBE": 0.0}, {"member": "C54-TiSi₂(131)", "note": "The precursor's carbon has no sink in the model's main runs, so any that stays shuts the face, and limits the growth by assumption. A lack of deposition by the precursor alone, or a window's upper end, is therefore no sign that it's stable. In the other limit, if its carbon can also become graphite with no barrier, which may be too easy, the precursor alone first goes on depositing at 375 °C in rev-vdW-DF2. Only bare C atoms and chains become graphite, so any other fragments can jam the face, and delay that by over 100 K. Near or below the simulated amounts of Si*, DFT's layers rebuild the face or react, so their saturation is unsure, and a real face may go on reacting.", "rev-vdW-DF2": 0.0, "r²SCAN+rVV10": 0.0, "optB88-vdW": 0.0, "RPBE": 0.0}, {"member": "TiSi(210)", "note": "Any metal from the precursor by itself grows at this compound face's rates, though it would soon cover the face, so such growth may be false. The precursor's carbon has no sink in the model's main runs, so any that stays shuts the face, and limits the growth by assumption. A lack of deposition by the precursor alone, or a window's upper end, is therefore no sign that it's stable. In the other limit, if its carbon can also become graphite with no barrier, which may be too easy, the precursor alone first goes on depositing at 200 °C in rev-vdW-DF2. Only bare C atoms and chains become graphite, so any other fragments can jam the face, and delay that by over 100 K.", "rev-vdW-DF2": 0.0, "r²SCAN+rVV10": 0.0, "optB88-vdW": 0.0, "RPBE": 0.0}, {"member": "Ti₅Si₃(0001)", "note": "The precursor's carbon has no sink in the model's main runs, so any that stays shuts the face, and limits the growth by assumption. A lack of deposition by the precursor alone, or a window's upper end, is therefore no sign that it's stable. In the other limit, if its carbon can also become graphite with no barrier, which may be too easy, the precursor alone still stops up to 650 °C in rev-vdW-DF2. Other residues, or fragments that don't reach bare C, can still shut the face, so that is no sign of stability either. Near or below the simulated amounts of C*, DFT's layers rebuild the face or react, so their saturation is unsure, and a real face may go on reacting.", "rev-vdW-DF2": 0.0, "r²SCAN+rVV10": 0.0, "optB88-vdW": 0.0, "RPBE": 0.0}], "agreement": {"margin": 25.0, "all methods but RPBE": {"on_each_member's_sign": {"agree": 0, "disagree": 0, "too_close_to_tell": 5}, "on_each_pair's_order": {"agree": 0, "disagree": 0, "too_close_to_tell": 10}}, "all methods": {"on_each_member's_sign": {"agree": 0, "disagree": 0, "too_close_to_tell": 5}, "on_each_pair's_order": {"agree": 0, "disagree": 0, "too_close_to_tell": 10}}, "r²SCAN+rVV10 against rev-vdW-DF2": {"on_each_member's_sign": {"agree": 0, "disagree": 0, "too_close_to_tell": 5}, "on_each_pair's_order": {"agree": 0, "disagree": 0, "too_close_to_tell": 10}, "mean_difference": 0.0, "mean_absolute_difference_as_percent_of_the_mean_size": null, "mean_absolute_difference_in_changes_between_members_as_percent_of_their_mean_size": null}, "optB88-vdW against rev-vdW-DF2": {"on_each_member's_sign": {"agree": 0, "disagree": 0, "too_close_to_tell": 5}, "on_each_pair's_order": {"agree": 0, "disagree": 0, "too_close_to_tell": 10}, "mean_difference": 0.0, "mean_absolute_difference_as_percent_of_the_mean_size": null, "mean_absolute_difference_in_changes_between_members_as_percent_of_their_mean_size": null}, "RPBE against rev-vdW-DF2": {"on_each_member's_sign": {"agree": 0, "disagree": 0, "too_close_to_tell": 5}, "on_each_pair's_order": {"agree": 0, "disagree": 0, "too_close_to_tell": 10}, "mean_difference": 0.0, "mean_absolute_difference_as_percent_of_the_mean_size": null, "mean_absolute_difference_in_changes_between_members_as_percent_of_their_mean_size": null}}}]}